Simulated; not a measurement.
{"formula": "Y4PtAg3", "space_group": "Pmm2", "property": "orbital make-up of the electronic states", "method": {"name": "r²SCAN, with Löwdin's projections of the states", "program": "our DFT code", "known_error": "In our tests on 61 crystals, our DFT code and VASP agreed within 0.05 eV on a centre and 1 point on a share nine times in ten, but another choice of orbitals often changes a share by 10 to 60% of itself, and typically moves a centre by 0.1 eV, or by 0.3 for an early metal's d and 0.7 for a metal's p."}, "notes": ["Our DFT code projects the states on free atoms' orbitals, made orthogonal by Löwdin's method, and our own script averages over energy, so counts and shares are approximate.", "A shell's centre is the mean energy of the middle 80% of its filled states, over all its element's atoms, and its marks are the means around their 10% and 90% points. Its count includes its share of the bonds, so a formally empty shell has one too.", "Energies are from the Fermi level, and states are counted down to −12 eV, or −17 for Y 4d. A shell may have gaps between its marks, so its centre is a mean and needn't be a level. Weight in a distant band can pull a mark far out, and the centre too.", "Densities of states are of both spins, and are converged to about 5%, except beside narrow peaks and in dips. Those at the Fermi level are averaged over about 0.1 eV, so beside a steep edge they take in its tail.", "The rest of the states lies in shells that aren't named, such as most elements' outer s, or in no orbital, as between the atoms. Most metals' empty p shells aren't projected on, so their neighbours' counts and shares take in part of that weight.", "The d shell of Y is wide enough to take in part of the neighbours' states, so its weight in the filled states and at the Fermi level can be too high.", "These states are calculated without spin–orbit coupling, which would split Pt 5d."], "values": {"filled_shells": {"Y 4d": {"electrons_per_atom": 2.1, "centre_eV": -2.04, "lower_mark_eV": -5.3, "upper_mark_eV": -0.3}, "Pt 5d": {"electrons_per_atom": 9.0, "centre_eV": -3.47, "lower_mark_eV": -4.4, "upper_mark_eV": -2.6}, "Ag 4d": {"electrons_per_atom": 9.7, "centre_eV": -5.5, "lower_mark_eV": -5.9, "upper_mark_eV": -4.7}}, "states_at_the_fermi_level_per_eV_per_atom": 0.68, "mean_states_per_eV_per_atom_in_ranges_from_the_fermi_level": {"−1.5 to 0 eV": 0.53, "−0.3 to 0 eV": 0.57, "0 to 0.3 eV": 0.82, "0 to 1.5 eV": 0.93}, "shares_at_the_fermi_level_percent": {"Y 4d": 70, "Ag 4d": 2, "Pt 5d": 2, "the rest": 26}, "states_at_the_fermi_level_per_eV_per_atom_of_its_element": {"Y 4d": 0.95, "Pt 5d": 0.092, "Ag 4d": 0.037}}, "structure": {"cell": {"a": 3.757, "b": 4.72, "c": 10.81}, "sites": [["Y", "1a", 0, 0, 0], ["Y", "1b", 0, 0.5, 0.2938], ["Y", "1c", 0.5, 0, 0.5256], ["Y", "1d", 0.5, 0.5, 0.7882], ["Pt", "1a", 0, 0, 0.7352], ["Ag", "1b", 0, 0.5, 0.5692], ["Ag", "1c", 0.5, 0, 0.2317], ["Ag", "1d", 0.5, 0.5, 0.0703]], "relaxed_in": "r²SCAN", "starting_structure": "a guess, made by putting other elements into a known structure and scaling its cell"}, "ground_state": {"method": "r²SCAN", "program": "our DFT code", "energy_above_hull_meV_per_atom": 15, "magnetic_order": "none"}, "notes_on_the_results": {"notes": ["Within 1.5 eV of the Fermi level the density of states, per eV and atom and averaged over about 0.1 eV, is highest (1.21) at +1.35 eV. Within 1.5 eV of the Fermi level it is lowest (0.21) at the lower end of that range."]}, "run_times": {"this_property": ["Our DFT code, r²SCAN single point with density of states (8 atoms, 320 k-points, 1,512-point k-mesh for the density of states): 35 s on 16 vCPUs (AMD EPYC)."]}}